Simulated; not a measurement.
{"formula": "Y4TiO4Se4", "space_group": "C2/m", "property": "lattice thermal conductivity", "of": {"temperature_K": 300}, "method": {"name": "harmonic phonons by finite displacements in r²SCAN", "program": "Our DFT code for the forces and phonopy 4.13 for the interpolation, with our own scripts for the force constants and sums", "known_error": "In our tests of r²SCAN, 11 of 136 crystals with a measured structure had an imaginary mode, and in 7 crystals whose lowest mode was at 20i to 73i cm⁻¹, VASP's lay within 9 cm⁻¹ of it."}, "caution": "Some of these results are doubtful; see the notes after them.", "values": {"conductivity_W_per_m_K": null}, "structure": {"cell": {"a": 15.686, "b": 3.719, "c": 9.623, "beta": 117.78}, "sites": [["Y", "4i", 0.2227, 0, 0.3284], ["Y", "4i", 0.4745, 0, 0.6688], ["Ti", "2a", 0, 0, 0], ["O", "4i", 0.0519, 0, 0.2223], ["O", "4i", 0.3173, 0, 0.59], ["Se", "4i", 0.1162, 0, 0.6332], ["Se", "4i", 0.3774, 0, 0.9837]], "relaxed_in": "r²SCAN", "starting_structure": "a guess, made by putting other elements into another crystal's structure, and relaxing or resizing it with learned potentials"}, "ground_state": {"method": "r²SCAN", "program": "our DFT code", "energy_above_hull_meV_per_atom": 0, "magnetic_order": "none"}, "notes_on_the_results": {"notes": ["No conductivity was calculated, since the Boltzmann equation needs every phonon to be real.", "There are imaginary modes at 4 of the 6 wavevectors that were calculated. The lowest calculated mode is 116i cm⁻¹ at Γ. It has 81% of its kinetic energy on Ti and 19% on Se, and moves the atoms mostly along b. Ti moves furthest. So the crystal would distort at 0 K, unless zero-point motion prevents it. Heat can make such a structure stable, which harmonic phonons can't show.", "The remaining notes are on the crystal's structure and ground state.", "At its size, the gap in r²SCAN is typically 20 to 40% too narrow, by our tests, and can be under half the real one."]}, "run_times": {"this_property": ["Our DFT code, r²SCAN single point, 113 runs: from 29 s (13 atoms, 256 k-points) to 99 s (26 atoms, 128 k-points) on 16 vCPUs, summing to 1.8 h.", "Our DFT code, r²SCAN DFPT permittivity and Born charges with their ground state (13 atoms, 160 k-points, 810-point k-mesh for the density and further k-points of its own for the field's response): 6.5 min on 16 vCPUs (AMD EPYC).", "phonopy, phonon spectrum and thermal properties from given force constants (13 atoms): 13 s on 4 vCPUs (Intel Xeon).", "phonopy, phonon density of states from given force constants (13 atoms): 5 s on 4 vCPUs (Intel Xeon).", "Together these used 30 vCPU-hours."]}}